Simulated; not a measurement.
{"material": "I4₁md NbAs(101) on I-4 BPO₄(100)", "family": "metals on semiconductors and insulators", "design": {"substrate": "BPO4", "film": "NbAs", "fit": 1}, "method": "One abrupt interface between two stoichiometric slabs in vacuum, at 0 K, with the film strained to the substrate. Indices are on the axes of each space group's standard setting. Each crystal was relaxed beforehand in r²SCAN+rVV10 in VASP. The learned potential PET-MAD ranked its faces and endings, and with D3 chose the arrangement, and but for magnetic metals and some other magnets set the film's thinning and inner displacements and each slab's far face, which DFT holds as they are. r²SCAN+rVV10 in our DFT code (PAW, 480 eV, dipole correction) relaxed up to 6 Å on each side of the interface, and the same atoms of each slab alone, for up to three pairs of endings. The values are those of the pair with the highest work of separation less the cost of its two cuts, which is the potential's less what the bare slabs gain in DFT. Band edges are those of the unstrained bulk crystals in HSE06, plus any spin–orbit shift from r²SCAN in VASP, lined up by the atoms' potentials in each slab's middle, and followed to the interface along any field there.", "check_against_measurements": {"summary": "The barriers were compared with published measurements on 249 pairs, whatever face was measured and with a pair's two barriers related by its measured gap, and were 0.45 eV off for electrons and 0.53 for holes (root mean square), with the largest misses on wide gaps. Their differences between two substrates under one metal beat predicting none, though for electrons only narrowly without the gaps of over 5 eV, but those between two metals on one substrate didn't: they were 0.44 eV off against 0.38, though 70% of those measured at 0.2 eV or more had the right sign. The works were compared with those of 62 pairs, mostly from liquid drops on ceramics or glass and then raised by 28% (the median by which the solid metals' calculated surface energies exceed their liquids' measured surface tensions), and were 0.76 J/m² too high on average, most of all on nitrides, SiC and diamond, and their differences were worse than predicting none (1.04 against 0.54 J/m²). The dipole is unchecked. Where two metals' barriers were calculated to differ by 0.65 eV or more, the measured difference was typically a third of that, so a ranking of metals is the calculation's, and may not hold in real contacts. The 25 electron barriers that were calculated at 0.6 eV or less, with 1.5 eV or more for holes, were 0.5 eV too low on average. About a fifth of the library was added after this comparison: most of its magnets, ordered alloys and semimetals, every crystal of over 24 atoms, and those with Pr, Nd or a noble gas. Eleven electron barriers with those metals, seven of them Cr's, were then 0.77 eV off, or 0.43 without Cr on BN, which was 2.2 eV too low. Three more were stopped unfinished.", "properties": {"electron barrier": {"bar": "missed, with an error in a change of substrate of 0.63 eV, against a bar of 0.40 and 1.31 for predicting no change", "least_change_taken_as_resolved": "0.65 eV"}, "hole barrier": {"bar": "missed, with an error in a change of substrate of 0.80 eV, against a bar of 0.40 and 1.71 for predicting no change", "least_change_taken_as_resolved": "0.8 eV"}}, "failed": {"a barrier's change between two metals on one substrate": "an error of 0.44 eV, against a bar of 0.40 and 0.38 for predicting no change", "work of separation": "an error in a change of 1.04 J/m², against a bar of 0.45 and 0.54 for predicting no change"}}, "known_limit": "Against measurements of liquid metals on crystals with a gap, this method's works of separation did worse than predicting no change. They are those of ideal, clean faces, and can be many times the measured ones, above all on diamond, SiC and nitrides. Our DFT code often warns that a k-mesh, which is shifted off Γ, lacks the crystal's symmetry. For 107 bulk crystals with that warning, the HSE06 gaps were within 0.1 eV of VASP's. Its effect on the slabs is untested.", "warnings": ["Nothing tests how far the two crystals would react in time, or whether this interface could be grown. Other faces, endings or oxygen contents can give very different values."], "caution": "Some of these results are doubtful; see the notes after them.", "substrate": {"formula": "BPO4", "space_group": "I-4", "lattice_lengths_A": [4.308, 4.308, 6.648], "face": "(100)", "cells_in_the_ending": 1, "outer_planes_before_relaxing": "O, O at 0.5 Å, BP at 1.1 Å, O at 1.7 Å (the cut goes through a plane of O₂, and leaves it partly filled, with O)", "on_the_relaxed_bare_face": "each element's outermost atom lies at a depth of 0.0 Å for O, 1.0 Å for P and 1.5 Å for B", "hse06_gap_eV": 9.64, "r2scan_rvv10_gap_without_spin_orbit_coupling_eV": 8.28, "spin_orbit_coupling_included": false, "bare_ionisation_energy_eV": 11.68, "bare_electron_affinity_eV": 2.04}, "film": {"formula": "NbAs", "space_group": "I4_1md", "lattice_lengths_A": [3.454, 3.454, 11.718], "face": "(101)", "cells_in_the_ending": 1, "outer_planes_before_relaxing": "As, Nb at 0.6 Å, Nb at 1.4 Å, As at 2.5 Å", "on_the_relaxed_bare_face": "each element's outermost atom lies at a depth of 0.0 Å for As and 0.6 Å for Nb", "note": "The lattice lengths are the unstrained crystal's, and the bare levels the strained film's.", "bare_work_function_eV": 4.47}, "fit": "4 cells of NbAs(101) on 3 of BPO₄(100), with [1-3-1] along [011], in 85.9 Å² and 226 atoms; the film is strained by +3.0% and −1.1% in the plane and −0.7% along its normal", "values": {"electron_barrier_eV": 3.13, "hole_barrier_eV": 6.5, "work_of_separation_J_per_m2": 0.38, "shortest_distance_across_A": 2.16, "interface_dipole_eV": -0.71}, "standard_errors": {}, "definitions": {"electron_barrier_eV": "The substrate's conduction edge less the Fermi level.", "hole_barrier_eV": "The Fermi level less the substrate's valence edge.", "work_of_separation_J_per_m2": "The energy to part the interface into two relaxed slabs, with the film still strained.", "shortest_distance_across_A": "The shortest distance between an atom of the substrate and one of the film.", "interface_dipole_eV": "How far joining raises the film's levels against the substrate's, from where a common vacuum level puts them."}, "search": ["the learned potential PET-MAD, with D3's dispersion, relaxed 32 placings of 2 pairs of endings, and has a work of separation of 0.67 J/m² for this one", "BPO₄ ends, before relaxing and in one cell of its face, in O, O at 0.5 Å, BP at 1.1 Å, O at 1.7 Å (the cut goes through a plane of O₂, and leaves it partly filled, with O)", "NbAs ends, before relaxing and in one cell of its face, in As, Nb at 0.6 Å, Nb at 1.4 Å, As at 2.5 Å"], "other_endings": ["in the same DFT with NbAs ending in As, As at 0.8 Å, Nb at 1.4 Å, Nb at 2.2 Å, which ranks 0.40 J/m² behind: electron barrier 3.17 eV, hole barrier 6.47 eV, dipole +0.13 eV and work of separation 0.17 J/m², with a bare work function of 5.34 eV for NbAs and As–O nearest across (its joined cell's furthest atom, of B, moved 0.41 Å)"], "bonding": "shortest distance across 2.16 Å (Nb–O, the film's atom first); contacts within 1.17 times their covalent radii and 0.7 Å of both atoms' shortest: Nb–O 2.3 per nm² at 2.16–2.31 Å, As–B 1.2 per nm² at 2.25 Å", "structure": {"cell_A": [[4.308, 6.648, 0.0], [-8.617, 6.648, 0.0], [0.0, 0.0, 48.0]], "symbols": "O O B P O O O O B P O O O O B P O O O O B P O O O O B P O O O O B P O O O O B P O O O O B P O O O O B P O O O O B P O O O O B P O O O O B P O O O O B P O O O O B P O O O O B P O O O O B P O O O O B P O O O O B P O O O O B P O O O O B P O O O O B P O O O O B P O O O O B P O O O O B P O O O O B P O O O O B P O O O O B P O O As Nb Nb As As Nb Nb As As Nb Nb As As Nb Nb As As Nb Nb As As Nb Nb As As Nb Nb As As Nb Nb As As Nb Nb As As Nb Nb As As Nb Nb As As Nb Nb As As Nb Nb As As Nb Nb As As Nb Nb As As Nb Nb As", "substrate_atoms": 162, "positions_from_the_learned_potential_A": [[-1.54, 9.22, 7.07], [-3.38, 7.53, 7.67], [-4.22, 6.93, 8.56], [-2.15, 8.42, 8.1], [-1.19, 7.3, 8.76], [-3.72, 12.5, 9.29], [-2.75, 9.12, 9.37], [-1.12, 10.79, 9.78], [-2.16, 9.95, 10.38], [-4.33, 11.62, 10.42], [-3.19, 10.79, 11.0], [-1.53, 9.15, 11.45], [-4.93, 5.83, 11.53], [-3.27, 7.46, 11.95], [-4.31, 6.65, 12.58], [-2.15, 8.31, 12.57], [-1.04, 7.47, 13.19], [-3.69, 12.48, 13.62], [-2.77, 9.15, 13.69], [-1.11, 10.79, 14.11], [-2.15, 9.97, 14.73], [-4.31, 11.63, 14.73], [-3.2, 10.79, 15.35], [-1.53, 9.15, 15.77], [-4.93, 5.83, 15.84], [-3.27, 7.47, 16.26], [-4.31, 6.65, 16.88], [-2.15, 8.31, 16.88], [-1.04, 7.47, 17.5], [-3.69, 12.48, 17.92], [-2.77, 9.15, 18.0], [-1.11, 10.79, 18.42], [-2.15, 9.97, 19.04], [-4.31, 11.63, 19.04], [-3.2, 10.79, 19.66], [-1.53, 9.15, 20.08], [-4.93, 5.83, 20.15], [-3.27, 7.47, 20.57], [-4.3, 6.65, 21.15], [-2.16, 8.31, 21.17], [-1.05, 7.47, 21.83], [-3.66, 12.53, 22.25], [-2.84, 9.16, 22.27], [-1.11, 10.73, 22.59], [-2.17, 9.96, 23.26], [-4.23, 11.7, 23.37], [-3.13, 10.83, 23.95], [-1.55, 9.14, 24.28], [-4.98, 5.76, 24.32], [-3.14, 7.23, 24.64], [-4.38, 6.79, 24.97], [-2.28, 8.36, 25.39], [-1.07, 7.52, 25.94], [-3.05, 9.08, 26.39], [-5.85, 9.22, 7.07], [-7.69, 7.53, 7.67], [0.09, 0.28, 8.56], [-6.46, 8.42, 8.1], [-5.5, 7.3, 8.76], [0.59, 5.86, 9.29], [1.56, 2.47, 9.37], [-5.43, 10.79, 9.78], [-6.47, 9.95, 10.38], [-0.02, 4.97, 10.42], [1.11, 4.14, 11.0], [-5.84, 9.15, 11.45], [3.69, 5.83, 11.53], [-7.58, 7.46, 11.95], [4.31, 6.65, 12.58], [-6.46, 8.31, 12.57], [-5.35, 7.47, 13.19], [0.62, 5.83, 13.62], [1.53, 2.51, 13.69], [-5.42, 10.79, 14.11], [2.15, 3.32, 14.73], [0.0, 4.99, 14.73], [1.11, 4.14, 15.35], [-5.84, 9.15, 15.77], [3.69, 5.83, 15.84], [-7.58, 7.47, 16.26], [-0.0, 0.0, 16.88], [-6.46, 8.31, 16.88], [-5.35, 7.47, 17.5], [0.62, 5.83, 17.92], [1.53, 2.51, 18.0], [-5.42, 10.79, 18.42], [-6.46, 9.97, 19.04], [-0.0, 4.99, 19.04], [1.11, 4.14, 19.66], [-5.84, 9.15, 20.08], [3.69, 5.83, 20.15], [-7.58, 7.47, 20.57], [-0.0, 0.01, 21.16], [-6.44, 8.3, 21.19], [-5.33, 7.44, 21.82], [0.58, 5.79, 22.26], [1.62, 2.51, 22.35], [-5.42, 10.9, 22.85], [-6.41, 9.97, 23.4], [0.02, 4.89, 23.34], [1.13, 4.1, 24.03], [-5.74, 9.17, 24.44], [-4.74, 12.6, 24.57], [-7.45, 7.6, 25.23], [-0.05, 0.36, 25.35], [-6.2, 8.44, 25.71], [-5.13, 7.34, 25.98], [-6.32, 9.27, 26.92], [-1.54, 2.58, 7.07], [0.93, 7.53, 7.67], [0.09, 6.93, 8.56], [-2.15, 1.77, 8.1], [3.11, 7.3, 8.76], [-3.72, 5.86, 9.29], [-2.75, 2.47, 9.37], [-1.12, 4.14, 9.78], [-2.16, 3.3, 10.38], [-4.33, 4.97, 10.42], [-3.19, 4.14, 11.0], [-1.53, 2.51, 11.45], [-0.62, 5.83, 11.53], [1.04, 7.46, 11.95], [-0.0, 6.65, 12.58], [-2.15, 1.67, 12.57], [-1.04, 0.82, 13.19], [-3.69, 5.83, 13.62], [-2.77, 2.51, 13.69], [-1.11, 4.14, 14.11], [-2.15, 3.32, 14.73], [-4.31, 4.99, 14.73], [-3.2, 4.14, 15.35], [-1.53, 2.51, 15.77], [-0.62, 5.83, 15.84], [1.04, 7.47, 16.26], [0.0, 6.65, 16.88], [-2.15, 1.66, 16.88], [-1.04, 0.82, 17.5], [-3.69, 5.83, 17.92], [-2.77, 2.51, 18.0], [-1.11, 4.14, 18.42], [-2.15, 3.32, 19.04], [-4.31, 4.99, 19.04], [-3.2, 4.14, 19.66], [-1.53, 2.51, 20.08], [-0.62, 5.83, 20.15], [1.04, 7.47, 20.57], [-0.02, 6.65, 21.17], [2.16, 8.3, 21.19], [-1.03, 0.81, 21.82], [-3.64, 5.79, 22.17], [-2.77, 2.42, 22.38], [-1.09, 3.99, 22.84], [-2.2, 3.24, 23.43], [-4.3, 4.9, 23.19], [-3.24, 4.11, 23.95], [-1.72, 2.48, 24.61], [-0.63, 5.75, 24.49], [1.14, 7.18, 25.13], [-0.17, 6.82, 25.19], [2.04, 8.31, 25.78], [-1.0, 0.86, 26.24], [-2.93, 2.34, 26.93], [-7.84, 6.88, 40.93], [-5.72, 7.19, 39.65], [-0.22, 1.62, 38.97], [-4.77, 9.32, 38.47], [-7.0, 6.98, 37.52], [-4.65, 7.55, 36.5], [0.67, 1.85, 35.65], [-3.84, 9.62, 35.11], [-6.04, 7.24, 34.27], [-3.73, 7.84, 33.2], [-7.02, 8.77, 32.37], [-8.27, 6.55, 31.85], [-5.11, 7.61, 30.95], [-0.52, 1.44, 29.94], [-6.34, 9.09, 29.1], [-7.35, 6.71, 28.57], [-2.45, 10.2, 40.93], [-4.64, 3.87, 39.65], [-3.45, 11.59, 38.97], [-3.69, 6.0, 38.47], [-1.61, 10.31, 37.52], [-3.57, 4.22, 36.5], [-2.56, 11.83, 35.65], [-2.76, 6.3, 35.11], [-4.96, 3.92, 34.27], [-2.63, 4.51, 33.21], [-5.91, 5.46, 32.34], [-2.86, 9.88, 31.88], [-4.0, 4.17, 30.98], [-3.78, 11.37, 29.97], [-5.02, 5.74, 29.22], [-1.82, 10.18, 28.64], [-1.38, 6.88, 40.93], [0.74, 7.19, 39.65], [-2.37, 8.26, 38.97], [-2.61, 2.67, 38.47], [-0.54, 6.98, 37.52], [1.81, 7.55, 36.5], [-1.48, 8.5, 35.65], [-1.68, 2.97, 35.11], [0.42, 7.24, 34.27], [2.75, 7.84, 33.2], [-0.53, 8.78, 32.38], [-1.81, 6.59, 31.89], [1.39, 7.6, 30.96], [-2.7, 8.09, 29.95], [0.48, 9.09, 29.0], [-0.8, 6.89, 28.68], [-0.3, 3.55, 40.93], [1.82, 3.87, 39.65], [-1.29, 4.94, 38.97], [2.77, 6.0, 38.47], [0.54, 3.66, 37.52], [-5.72, 10.87, 36.5], [-0.41, 5.18, 35.65], [3.7, 6.3, 35.11], [1.5, 3.92, 34.27], [-4.79, 11.14, 33.2], [0.56, 5.47, 32.34], [-0.73, 3.26, 31.84], [2.47, 4.16, 30.99], [-1.7, 4.86, 29.98], [1.35, 5.65, 29.27], [-0.02, 3.57, 28.53]], "relaxed_positions_A": [[-1.54, 9.22, 7.07], [-3.38, 7.53, 7.67], [-4.22, 6.93, 8.56], [-2.15, 8.42, 8.1], [-1.19, 7.3, 8.76], [-3.72, 12.5, 9.29], [-2.75, 9.12, 9.37], [-1.12, 10.79, 9.78], [-2.16, 9.95, 10.38], [-4.33, 11.62, 10.42], [-3.19, 10.79, 11.0], [-1.53, 9.15, 11.45], [-4.93, 5.83, 11.53], [-3.27, 7.46, 11.95], [-4.31, 6.65, 12.58], [-2.15, 8.31, 12.57], [-1.04, 7.47, 13.19], [-3.69, 12.48, 13.62], [-2.77, 9.15, 13.69], [-1.11, 10.79, 14.11], [-2.15, 9.97, 14.73], [-4.31, 11.63, 14.73], [-3.2, 10.79, 15.35], [-1.53, 9.15, 15.77], [-4.93, 5.83, 15.84], [-3.27, 7.47, 16.26], [-4.31, 6.65, 16.88], [-2.15, 8.31, 16.88], [-1.04, 7.47, 17.5], [-3.69, 12.48, 17.92], [-2.77, 9.15, 18.0], [-1.11, 10.79, 18.42], [-2.15, 9.97, 19.04], [-4.31, 11.63, 19.04], [-3.2, 10.79, 19.66], [-1.53, 9.15, 20.08], [-4.93, 5.83, 20.15], [-3.27, 7.47, 20.57], [-4.3, 6.65, 21.17], [-2.17, 8.32, 21.18], [-1.05, 7.48, 21.82], [-3.68, 12.6, 22.34], [-2.86, 9.19, 22.23], [-1.1, 10.72, 22.55], [-2.18, 9.98, 23.24], [-4.22, 11.79, 23.55], [-3.09, 10.84, 23.94], [-1.57, 9.09, 24.2], [-5.02, 5.74, 24.29], [-3.21, 7.22, 24.59], [-4.46, 6.81, 24.95], [-2.33, 8.35, 25.32], [-1.13, 7.52, 25.88], [-3.13, 9.11, 26.26], [-5.85, 9.22, 7.07], [-7.69, 7.53, 7.67], [0.09, 0.28, 8.56], [-6.46, 8.42, 8.1], [-5.5, 7.3, 8.76], [0.59, 5.86, 9.29], [1.56, 2.47, 9.37], [-5.43, 10.79, 9.78], [-6.47, 9.95, 10.38], [-0.02, 4.97, 10.42], [1.11, 4.14, 11.0], [-5.84, 9.15, 11.45], [3.69, 5.83, 11.53], [-7.58, 7.46, 11.95], [4.31, 6.65, 12.58], [-6.46, 8.31, 12.57], [-5.35, 7.47, 13.19], [0.62, 5.83, 13.62], [1.53, 2.51, 13.69], [-5.42, 10.79, 14.11], [2.15, 3.32, 14.73], [0.0, 4.99, 14.73], [1.11, 4.14, 15.35], [-5.84, 9.15, 15.77], [3.69, 5.83, 15.84], [-7.58, 7.47, 16.26], [0.0, 0.0, 16.88], [-6.46, 8.31, 16.88], [-5.35, 7.47, 17.5], [0.62, 5.83, 17.92], [1.53, 2.51, 18.0], [-5.42, 10.79, 18.42], [-6.46, 9.97, 19.04], [0.0, 4.99, 19.04], [1.11, 4.14, 19.66], [-5.84, 9.15, 20.08], [3.69, 5.83, 20.15], [-7.58, 7.47, 20.57], [0.01, 0.01, 21.23], [-6.45, 8.32, 21.21], [-5.34, 7.45, 21.81], [0.57, 5.78, 22.24], [1.64, 2.59, 22.32], [-5.42, 11.02, 22.95], [-6.38, 10.04, 23.43], [-0.01, 4.89, 23.34], [1.1, 4.12, 24.03], [-5.73, 9.19, 24.39], [-4.57, 12.57, 24.81], [-7.62, 7.9, 25.27], [0.1, 0.3, 25.92], [-6.26, 8.52, 25.68], [-5.23, 7.35, 25.92], [-6.23, 9.41, 26.86], [-1.54, 2.58, 7.07], [0.93, 7.53, 7.67], [0.09, 6.93, 8.56], [-2.15, 1.77, 8.1], [3.11, 7.3, 8.76], [-3.72, 5.86, 9.29], [-2.75, 2.47, 9.37], [-1.12, 4.14, 9.78], [-2.16, 3.3, 10.38], [-4.33, 4.97, 10.42], [-3.19, 4.14, 11.0], [-1.53, 2.51, 11.45], [-0.62, 5.83, 11.53], [1.04, 7.46, 11.95], [-0.0, 6.65, 12.58], [-2.15, 1.67, 12.57], [-1.04, 0.82, 13.19], [-3.69, 5.83, 13.62], [-2.77, 2.51, 13.69], [-1.11, 4.14, 14.11], [-2.15, 3.32, 14.73], [-4.31, 4.99, 14.73], [-3.2, 4.14, 15.35], [-1.53, 2.51, 15.77], [-0.62, 5.83, 15.84], [1.04, 7.47, 16.26], [0.0, 6.65, 16.88], [-2.15, 1.66, 16.88], [-1.04, 0.82, 17.5], [-3.69, 5.83, 17.92], [-2.77, 2.51, 18.0], [-1.11, 4.14, 18.42], [-2.15, 3.32, 19.04], [-4.31, 4.99, 19.04], [-3.2, 4.14, 19.66], [-1.53, 2.51, 20.08], [-0.62, 5.83, 20.15], [1.04, 7.47, 20.57], [-0.01, 6.65, 21.19], [2.15, 8.31, 21.2], [-1.04, 0.83, 21.81], [-3.65, 5.79, 22.16], [-2.81, 2.45, 22.34], [-1.1, 3.99, 22.78], [-2.2, 3.23, 23.42], [-4.31, 4.89, 23.2], [-3.23, 4.12, 23.93], [-1.71, 2.45, 24.52], [-0.69, 5.75, 24.44], [1.08, 7.19, 24.99], [-0.22, 6.84, 25.13], [1.98, 8.32, 25.71], [-1.18, 0.87, 26.31], [-3.14, 2.41, 26.7], [-8.07, 6.83, 40.73], [-5.95, 7.15, 39.45], [-0.45, 1.57, 38.77], [-5.0, 9.28, 38.27], [-7.23, 6.94, 37.33], [-4.88, 7.51, 36.3], [0.44, 1.81, 35.45], [-4.07, 9.58, 34.91], [-6.28, 7.2, 34.08], [-3.97, 7.78, 32.98], [-7.24, 8.73, 32.17], [-8.5, 6.53, 31.64], [-5.36, 7.52, 30.74], [-0.77, 1.41, 29.73], [-6.61, 8.98, 28.94], [-7.73, 6.62, 28.01], [-2.69, 10.16, 40.73], [-4.88, 3.83, 39.45], [-3.68, 11.55, 38.77], [-3.93, 5.96, 38.27], [-1.85, 10.27, 37.33], [-3.8, 4.18, 36.3], [-2.8, 11.78, 35.45], [-3.0, 6.25, 34.91], [-5.2, 3.88, 34.08], [-2.88, 4.45, 32.99], [-6.16, 5.41, 32.15], [-3.12, 9.85, 31.66], [-4.27, 4.16, 30.76], [-4.02, 11.39, 29.76], [-5.33, 5.72, 28.97], [-2.09, 10.13, 28.51], [-1.61, 6.83, 40.73], [0.51, 7.15, 39.45], [-2.6, 8.22, 38.77], [-2.85, 2.63, 38.27], [-0.77, 6.94, 37.33], [1.58, 7.51, 36.3], [-1.72, 8.46, 35.45], [-1.92, 2.93, 34.91], [0.19, 7.2, 34.08], [2.51, 7.78, 32.98], [-0.76, 8.74, 32.16], [-2.05, 6.54, 31.69], [1.17, 7.53, 30.73], [-2.95, 8.05, 29.77], [0.26, 9.08, 28.82], [-1.02, 6.85, 28.61], [-0.53, 3.51, 40.73], [1.58, 3.83, 39.45], [-1.53, 4.9, 38.77], [2.54, 5.96, 38.27], [0.31, 3.62, 37.33], [-5.96, 10.83, 36.3], [-0.64, 5.14, 35.45], [3.47, 6.25, 34.91], [1.26, 3.88, 34.08], [-5.04, 11.1, 32.99], [0.34, 5.42, 32.14], [-0.96, 3.21, 31.65], [2.26, 4.11, 30.77], [-1.94, 4.76, 29.79], [1.17, 5.59, 29.02], [-0.23, 3.54, 28.31]], "largest_force_eV_per_A": 0.125}, "notes_on_the_results": {"warnings": ["BPO₄'s bare levels, and so the dipole, are those of its partly filled plane, and may be far from a real surface's. So may the line-up, where the crystals hardly bond."]}, "run_times": ["structure search with the learned potential PET-MAD and D3 (226 atoms): 753 s on 16 vCPUs (Intel Xeon).", "r²SCAN+rVV10 potentials and edges of a bulk crystal in our DFT code (6 atoms): 7 s on 16 vCPUs (AMD EPYC).", "HSE06 band edges of a bulk crystal in our DFT code (6 atoms): 7 s on 16 vCPUs (AMD EPYC).", "r²SCAN+rVV10 relaxation of a slab in our DFT code, 6 runs (64 to 226 atoms): 56 to 1,485 s each on 16 vCPUs (AMD EPYC, Intel Xeon).", "r²SCAN+rVV10 single point of a slab in our DFT code, 2 runs (226 atoms): 231 to 246 s each on 60 vCPUs (AMD EPYC).", "r²SCAN+rVV10 single point of a slab in our DFT code, 3 runs (64 to 162 atoms): 28 to 149 s each on 16 vCPUs (AMD EPYC)."]}